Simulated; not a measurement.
{"material": "R-3m B(10-11) on Cmc2₁ Si₂N₂O(010)", "family": "junctions of semiconductors and insulators", "design": {"substrate": "Si2N2O", "film": "B", "fit": 1}, "method": "One abrupt interface between two stoichiometric slabs in vacuum, at 0 K, with the film strained to the substrate. Indices are on the axes of each space group's standard setting. Each crystal was relaxed beforehand in r²SCAN+rVV10 in VASP. The learned potential PET-MAD ranked its faces and endings, and with D3 chose the arrangement, and but for magnetic metals and some other magnets set the film's thinning and inner displacements and each slab's far face, which DFT holds as they are. r²SCAN+rVV10 in our DFT code (PAW, 480 eV, dipole correction) relaxed up to 6 Å on each side of the interface, and the same atoms of each slab alone, for up to three pairs of endings. The values are those of the pair with the highest work of separation less the cost of its two cuts, which is the potential's less what the bare slabs gain in DFT. That pair's bare film is then compared, by its shape, with a table, made once beforehand, of the substrates that this library's calculations relaxed for the same cut of its face. Here the most like of them lies clearly above the lowest in a cell that tiles this one, of those with no more paired anions. So the film is also started from that lowest slab, strained to fit, and relaxed and run in the same way as the search's. It ends 0.26 J/m² lower, so the work of separation, the film's bare levels and the dipole are that film's. The field that carries the film's band edges to the interface in the joined cell is still fitted with the search's own film. Band edges are those of the unstrained bulk crystals in HSE06, plus any spin–orbit shift, lined up by the atoms' potentials in each slab's middle, and followed to the interface along any field there.", "check_against_measurements": {"summary": "The valence offsets were compared with published measurements on 103 pairs, whatever face was measured, and the conduction offsets on 40, many of them derived from measured gaps. They were 0.91 and 0.93 eV off (root mean square). Half of the valence offsets were within 0.38 eV, but 19 missed by over 1 eV, and the worst by 3.9 eV. Sorted afterwards, those with a face that is said to be made neutral by a partly filled plane, or with a warning of a field, did no better than predicting no change, and those with a gap of over 6 eV were about 1.2 eV off. The work and the dipole are unchecked. About a fifth of the library was added after this comparison: most of its magnets, ordered alloys and semimetals, every crystal of over 24 atoms, and those with Pr, Nd or a noble gas.", "properties": {"valence offset": {"bar": "missed, with a mean error in a change of 0.92 eV, against a bar of 0.35 and 1.76 for predicting no change", "least_change_taken_as_resolved": "0.95 eV"}, "conduction offset": {"bar": "missed, with a mean error in a change of 0.70 eV, against a bar of 0.35 and 1.42 for predicting no change", "least_change_taken_as_resolved": "0.95 eV"}}}, "known_limit": "Our DFT code often warns that a k-mesh, which is shifted off Γ, lacks the crystal's symmetry. For 107 bulk crystals with that warning, the HSE06 gaps were within 0.1 eV of VASP's. Its effect on the slabs is untested.", "warnings": ["Nothing tests how far the two crystals would react in time, or whether this interface could be grown. Other faces, endings or oxygen contents can give very different values."], "caution": "Some of these results are doubtful; see the notes after them.", "substrate": {"formula": "Si2N2O", "space_group": "Cmc2_1", "lattice_lengths_A": [8.874, 5.489, 4.849], "face": "(010)", "cells_in_the_ending": 1, "outer_planes_before_relaxing": "O, Si₂N₂ at 0.4 Å, Si₂N₂ at 1.9 Å, O at 2.3 Å", "on_the_relaxed_bare_face": "each element's outermost atom lies at a depth of 0.0 Å for O, 0.5 Å for N and 0.7 Å for Si", "hse06_gap_eV": 6.65, "r2scan_rvv10_gap_without_spin_orbit_coupling_eV": 5.54, "spin_orbit_coupling_included": false, "bare_ionisation_energy_eV": 7.41, "bare_electron_affinity_eV": 0.76}, "film": {"formula": "B", "space_group": "R-3m", "lattice_lengths_A": [4.896, 4.896, 12.508], "face": "(10-11)", "cells_in_the_ending": 1, "outer_planes_before_relaxing": "B₂, B₂ at 0.6 Å, B₄ at 1.5 Å, B₂ at 2.4 Å", "note": "The lattice lengths are the unstrained crystal's, and the bare levels the strained film's.", "hse06_gap_eV": 2.05, "r2scan_rvv10_gap_without_spin_orbit_coupling_eV": 1.59, "spin_orbit_coupling_included": false, "bare_ionisation_energy_eV": 5.66, "bare_electron_affinity_eV": 3.61}, "fit": "2 cells of B(10-11) on 1 of Si₂N₂O(010), with [1-210] along [001], in 43.0 Å² and 166 atoms; the film is strained by +0.8% and −1.0% in the plane and +0.1% along its normal", "values": {"valence_offset_eV": 3.09, "conduction_offset_eV": -1.51, "work_of_separation_J_per_m2": 3.97, "shortest_distance_across_A": 1.46, "interface_dipole_eV": 1.34, "alignment": "straddling (type I), with the lower conduction edge in B and the higher valence edge in B"}, "standard_errors": {"valence_offset_eV": 0.83, "conduction_offset_eV": 0.83, "work_of_separation_J_per_m2": 0.28, "shortest_distance_across_A": 0.02, "interface_dipole_eV": 1.08}, "definitions": {"valence_offset_eV": "The film's valence edge less the substrate's.", "conduction_offset_eV": "The film's conduction edge less the substrate's.", "work_of_separation_J_per_m2": "The energy to part the interface into two relaxed slabs, with the film still strained.", "shortest_distance_across_A": "The shortest distance between an atom of the substrate and one of the film.", "interface_dipole_eV": "How far joining raises the film's levels against the substrate's, from where a common vacuum level puts them.", "standard_errors": "Rough allowances for tied endings or joined cells, a field in a slab, charge in r²SCAN's bands or a semimetal's gap on the k-mesh. They aren't statistical, and leave out the method's own error."}, "search": ["the learned potential PET-MAD, with D3's dispersion, relaxed 32 placings of 2 pairs of endings, and has a work of separation of 4.16 J/m² for this one, against its own bare slabs", "Si₂N₂O ends, before relaxing and in one cell of its face, in O, Si₂N₂ at 0.4 Å, Si₂N₂ at 1.9 Å, O at 2.3 Å", "B ends, before relaxing and in one cell of its face, in B₂, B₂ at 0.6 Å, B₄ at 1.5 Å, B₂ at 2.4 Å"], "other_endings": ["with Si₂N₂O ending in Si₂N₂, O at 0.5 Å, O at 0.9 Å, Si₂N₂ at 1.3 Å, the search's own cells rank 0.35 J/m² behind in the same DFT, and that pair was taken no further", "another pair of endings ties with the first, in this ranking or in the potential's alone, so its values could have come first"], "bonding": "shortest distance across 1.46 Å (B–O, the film's atom first); contacts within 1.17 times their covalent radii and 0.7 Å of both atoms' shortest: B–O 4.6 per nm² at 1.46–1.47 Å, B–N 4.6 per nm² at 1.52–1.54 Å, B–Si 4.6 per nm² at 1.93–1.97 Å", "structure": {"cell_A": [[4.849, 0.0, 0.0], [0.0, 8.874, 0.0], [0.0, 0.0, 48.0]], "symbols": "O Si Si N N N N Si Si O O Si Si N N N N Si Si O O Si Si N N N N Si Si O O Si Si N N N N Si Si O O Si Si N N N N Si Si O O Si Si N N N N Si Si O O Si Si N N N N Si Si O B B B B B B B B B B B B B B B B B B B B B B B B B B B B B B B B B B B B B B B B B B B B B B B B B B B B B B B B B B B B B B B B B B B B B B B B B B B B B B B B B B B B B B B B B B B B B B B B", "substrate_atoms": 70, "positions_from_the_learned_potential_A": [[2.94, 0.0, 6.77], [2.28, 7.54, 7.44], [2.28, 1.34, 7.44], [0.74, 7.15, 7.31], [0.74, 1.73, 7.31], [3.2, 1.96, 8.68], [3.2, 6.92, 8.68], [0.03, 1.55, 8.82], [0.03, 7.33, 8.82], [0.12, 0.0, 9.38], [2.72, 4.44, 9.57], [2.42, 2.89, 9.92], [2.42, 5.98, 9.92], [0.75, 2.53, 10.05], [0.75, 6.34, 10.05], [3.17, 6.36, 11.42], [3.17, 2.51, 11.42], [4.85, 6.0, 11.57], [4.85, 2.87, 11.57], [0.25, 4.44, 11.92], [2.68, 0.0, 12.31], [2.42, 7.31, 12.65], [2.42, 1.57, 12.65], [0.75, 6.94, 12.8], [0.75, 1.93, 12.8], [3.17, 1.93, 14.16], [3.17, 6.94, 14.16], [4.85, 1.57, 14.31], [4.85, 7.31, 14.31], [0.25, 0.0, 14.65], [2.68, 4.44, 15.05], [2.42, 2.87, 15.39], [2.42, 6.0, 15.39], [0.75, 2.51, 15.54], [0.75, 6.37, 15.54], [3.17, 6.37, 16.9], [3.17, 2.51, 16.9], [4.85, 6.0, 17.05], [4.85, 2.87, 17.05], [0.25, 4.44, 17.39], [2.68, 0.0, 17.8], [2.42, 7.31, 18.14], [2.42, 1.57, 18.14], [0.75, 6.94, 18.28], [0.75, 1.93, 18.28], [3.17, 1.93, 19.65], [3.17, 6.94, 19.65], [4.85, 1.57, 19.8], [4.85, 7.31, 19.8], [0.24, 8.87, 20.14], [2.69, 4.43, 20.58], [2.43, 2.85, 20.9], [2.43, 6.0, 20.88], [0.75, 2.49, 21.03], [0.76, 6.36, 21.01], [3.17, 6.37, 22.42], [3.17, 2.49, 22.43], [4.84, 5.98, 22.48], [4.84, 2.84, 22.52], [0.23, 4.42, 22.83], [2.44, 0.0, 23.08], [2.39, 7.36, 23.61], [2.4, 1.53, 23.65], [0.74, 6.86, 23.75], [0.74, 1.95, 23.78], [3.16, 1.68, 25.18], [3.19, 7.26, 25.14], [4.84, 2.03, 25.32], [4.75, 6.59, 25.2], [0.4, 0.33, 26.12], [2.82, 0.46, 41.23], [2.82, 7.73, 41.18], [1.28, 8.53, 40.8], [4.36, 8.53, 40.8], [1.94, 1.14, 39.94], [3.71, 1.14, 39.94], [3.69, 7.08, 39.88], [1.95, 7.08, 39.88], [4.26, 8.57, 39.0], [1.39, 8.57, 39.0], [2.82, 0.62, 38.52], [2.82, 7.71, 38.44], [0.4, 8.03, 37.39], [0.4, 6.21, 37.31], [3.81, 7.15, 36.82], [1.84, 7.15, 36.82], [4.38, 8.66, 35.97], [1.27, 8.65, 35.98], [3.69, 1.31, 35.89], [1.95, 1.3, 35.89], [1.83, 7.24, 35.04], [3.81, 7.24, 35.04], [0.4, 8.17, 34.54], [0.4, 6.35, 34.46], [2.82, 6.67, 33.39], [0.4, 0.42, 33.31], [3.81, 1.34, 32.8], [1.84, 1.34, 32.81], [1.96, 7.29, 31.96], [3.69, 7.28, 31.96], [1.27, 8.81, 31.87], [4.38, 8.81, 31.87], [1.83, 1.44, 31.02], [3.81, 1.44, 31.02], [2.82, 6.81, 30.54], [0.4, 0.57, 30.44], [2.83, 0.87, 29.39], [2.83, 7.93, 29.3], [1.41, 0.02, 28.76], [4.29, 0.01, 28.82], [1.99, 1.51, 27.96], [3.69, 1.5, 28.0], [3.71, 7.45, 27.9], [1.96, 7.44, 27.85], [4.17, 0.09, 27.08], [1.54, 0.1, 26.97], [2.87, 1.0, 26.5], [2.88, 7.98, 26.45], [0.4, 4.9, 41.23], [0.4, 3.3, 41.18], [3.71, 4.09, 40.8], [1.93, 4.09, 40.8], [4.36, 5.58, 39.94], [1.28, 5.57, 39.94], [1.27, 2.65, 39.88], [4.37, 2.65, 39.88], [1.83, 4.13, 39.0], [3.81, 4.13, 39.0], [0.4, 5.06, 38.52], [0.4, 3.27, 38.44], [2.82, 3.59, 37.39], [2.82, 1.78, 37.31], [1.39, 2.72, 36.82], [4.26, 2.72, 36.82], [1.96, 4.22, 35.97], [3.69, 4.21, 35.98], [1.27, 5.75, 35.89], [4.38, 5.74, 35.89], [4.26, 2.81, 35.04], [1.39, 2.81, 35.04], [2.82, 3.73, 34.54], [2.82, 1.92, 34.46], [0.4, 2.23, 33.39], [2.82, 4.86, 33.31], [1.39, 5.78, 32.8], [4.26, 5.78, 32.81], [4.38, 2.85, 31.96], [1.27, 2.84, 31.96], [3.69, 4.38, 31.87], [1.95, 4.37, 31.87], [4.26, 5.87, 31.02], [1.39, 5.87, 31.02], [0.4, 2.37, 30.55], [2.82, 5.0, 30.45], [0.4, 5.31, 29.42], [0.4, 3.52, 29.36], [3.82, 4.44, 28.87], [1.82, 4.45, 28.84], [4.38, 5.9, 27.98], [1.26, 5.91, 27.95], [1.27, 3.02, 27.94], [4.37, 3.02, 27.96], [1.92, 4.46, 27.05], [3.71, 4.45, 27.09], [0.38, 5.3, 26.55], [0.38, 3.54, 26.53]], "relaxed_positions_A": [[2.94, 0.0, 6.77], [2.28, 7.54, 7.44], [2.28, 1.34, 7.44], [0.74, 7.15, 7.31], [0.74, 1.73, 7.31], [3.2, 1.96, 8.68], [3.2, 6.92, 8.68], [0.03, 1.55, 8.82], [0.03, 7.33, 8.82], [0.12, 0.0, 9.38], [2.72, 4.44, 9.57], [2.42, 2.89, 9.92], [2.42, 5.98, 9.92], [0.75, 2.53, 10.05], [0.75, 6.34, 10.05], [3.17, 6.36, 11.42], [3.17, 2.51, 11.42], [4.85, 6.0, 11.57], [4.85, 2.87, 11.57], [0.25, 4.44, 11.92], [2.68, 0.0, 12.31], [2.42, 7.31, 12.65], [2.42, 1.57, 12.65], [0.75, 6.94, 12.8], [0.75, 1.93, 12.8], [3.17, 1.93, 14.16], [3.17, 6.94, 14.16], [4.85, 1.57, 14.31], [4.85, 7.31, 14.31], [0.25, 0.0, 14.65], [2.68, 4.44, 15.05], [2.42, 2.87, 15.39], [2.42, 6.0, 15.39], [0.75, 2.51, 15.54], [0.75, 6.37, 15.54], [3.17, 6.37, 16.9], [3.17, 2.51, 16.9], [4.85, 6.0, 17.05], [4.85, 2.87, 17.05], [0.25, 4.44, 17.39], [2.68, 0.0, 17.8], [2.42, 7.31, 18.14], [2.42, 1.57, 18.14], [0.75, 6.94, 18.28], [0.75, 1.93, 18.28], [3.17, 1.93, 19.65], [3.17, 6.94, 19.65], [4.85, 1.57, 19.8], [4.85, 7.31, 19.8], [0.25, 8.87, 20.14], [2.7, 4.43, 20.57], [2.43, 2.86, 20.91], [2.43, 6.0, 20.89], [0.75, 2.5, 21.02], [0.75, 6.35, 21.0], [3.17, 6.36, 22.42], [3.17, 2.5, 22.43], [4.84, 5.98, 22.48], [4.85, 2.85, 22.53], [0.23, 4.42, 22.85], [2.43, 0.0, 23.07], [2.39, 7.36, 23.61], [2.4, 1.52, 23.65], [0.74, 6.86, 23.76], [0.74, 1.95, 23.78], [3.17, 1.67, 25.18], [3.19, 7.26, 25.14], [4.85, 2.03, 25.33], [4.75, 6.6, 25.22], [0.4, 0.34, 26.12], [2.83, 0.48, 41.3], [2.82, 7.76, 41.25], [1.29, 8.55, 40.87], [4.36, 8.55, 40.86], [1.94, 1.16, 40.0], [3.71, 1.16, 40.0], [3.7, 7.11, 39.94], [1.95, 7.11, 39.94], [4.26, 8.59, 39.07], [1.39, 8.59, 39.07], [2.82, 0.65, 38.58], [2.82, 7.73, 38.51], [0.4, 8.05, 37.46], [0.4, 6.24, 37.37], [3.82, 7.18, 36.89], [1.84, 7.18, 36.89], [4.38, 8.68, 36.04], [1.27, 8.68, 36.04], [3.7, 1.34, 35.96], [1.96, 1.33, 35.96], [1.83, 7.27, 35.11], [3.82, 7.27, 35.11], [0.4, 8.19, 34.6], [0.4, 6.38, 34.52], [2.83, 6.69, 33.46], [0.4, 0.44, 33.38], [3.82, 1.37, 32.87], [1.84, 1.37, 32.87], [1.96, 7.31, 32.02], [3.7, 7.3, 32.02], [1.27, 8.84, 31.94], [4.38, 8.83, 31.94], [1.83, 1.46, 31.09], [3.82, 1.46, 31.09], [2.82, 6.83, 30.58], [0.4, 0.61, 30.5], [2.83, 0.85, 29.42], [2.82, 7.94, 29.33], [1.4, 0.02, 28.78], [4.29, 0.02, 28.84], [1.98, 1.5, 27.98], [3.69, 1.5, 28.02], [3.72, 7.44, 27.92], [1.96, 7.44, 27.87], [4.17, 0.09, 27.1], [1.54, 0.1, 26.99], [2.87, 0.98, 26.51], [2.88, 8.0, 26.45], [0.4, 4.92, 41.3], [0.4, 3.32, 41.25], [3.71, 4.11, 40.87], [1.94, 4.12, 40.86], [4.36, 5.6, 40.0], [1.28, 5.6, 40.0], [1.27, 2.67, 39.94], [4.38, 2.67, 39.94], [1.84, 4.16, 39.07], [3.81, 4.16, 39.07], [0.4, 5.09, 38.58], [0.4, 3.3, 38.51], [2.83, 3.61, 37.46], [2.83, 1.8, 37.37], [1.39, 2.74, 36.89], [4.26, 2.74, 36.89], [1.96, 4.24, 36.04], [3.7, 4.24, 36.04], [1.27, 5.77, 35.96], [4.38, 5.77, 35.96], [4.26, 2.83, 35.11], [1.39, 2.83, 35.11], [2.83, 3.75, 34.6], [2.83, 1.94, 34.52], [0.4, 2.26, 33.46], [2.83, 4.88, 33.38], [1.39, 5.81, 32.87], [4.26, 5.81, 32.87], [4.38, 2.87, 32.02], [1.27, 2.87, 32.02], [3.7, 4.4, 31.94], [1.96, 4.39, 31.94], [4.26, 5.9, 31.09], [1.39, 5.9, 31.09], [0.4, 2.39, 30.6], [2.83, 5.04, 30.5], [0.41, 5.3, 29.45], [0.41, 3.52, 29.38], [3.82, 4.46, 28.89], [1.83, 4.46, 28.86], [4.39, 5.9, 27.99], [1.27, 5.9, 27.96], [1.28, 3.02, 27.96], [4.38, 3.03, 27.98], [1.93, 4.45, 27.06], [3.71, 4.45, 27.11], [0.39, 5.3, 26.57], [0.39, 3.54, 26.53]], "largest_force_eV_per_A": 0.077}, "notes_on_the_results": {"warnings": ["Alone, the slab of B has states deep in its gap, as a face that isn't fully reconstructed does. Its bare levels, the dipole and the work may therefore be far from a real surface's, and so may the line-up where the crystals hardly bond.", "The joined cell has next to no gap in r²SCAN, so the offsets depend on how the states there are filled.", "The crystals have begun to react or mix, and the values include that. These atoms have lost at least half of their shortest bonds to their own crystal, and are bonded to the other: 1 O of Si₂N₂O (from Si to B).", "Alone, the slab of B has rearranged, moving an atom of B by 1.8 Å. Its bare levels are that slab's, and the work is measured against it.", "The joined cell is the search's own, and wasn't started again from the lower bare film, so it may not be the lowest. A lower one would have a higher work, and could have another line-up and dipole.", "The comparison with measurements had each search's own bare slabs and joined cell, so it doesn't test a work that is found this way."]}, "run_times": ["structure search with the learned potential PET-MAD and D3 (166 atoms): 500 s on 16 vCPUs (AMD EPYC).", "r²SCAN+rVV10 potentials and edges of a bulk crystal in our DFT code, 2 runs (10 to 12 atoms): 4 to 12 s each on 16 vCPUs (AMD EPYC).", "HSE06 band edges of a bulk crystal in our DFT code, 2 runs (10 to 12 atoms): 7 s each on 16 vCPUs (AMD EPYC, Intel Xeon).", "r²SCAN+rVV10 relaxation of a slab in our DFT code, 5 runs (70 to 166 atoms): 32 to 291 s each on 16 vCPUs (AMD EPYC, Intel Xeon).", "r²SCAN+rVV10 single point of a slab in our DFT code, 5 runs (70 to 166 atoms): 27 to 119 s each on 16 vCPUs (AMD EPYC).", "r²SCAN+rVV10 relaxation of the film that starts from the table's slab in our DFT code (96 atoms): 130 s on 16 vCPUs (Intel Xeon).", "r²SCAN+rVV10 single point of the film that starts from the table's slab in our DFT code (96 atoms): 74 s on 16 vCPUs (Intel Xeon).", "HSE06 band edges of Si₂N₂O, at listed points and over the zone, in our DFT code (10 atoms): 11 s on 16 vCPUs (AMD EPYC).", "HSE06 band edges of B, at listed points and over the zone, in our DFT code (12 atoms): 10 s on 16 vCPUs (AMD EPYC)."]}